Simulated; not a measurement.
{"subject": "Diffusion of C as an interstitial along the (114)[1-10] symmetric tilt boundary of WSi2 (C11b)", "series": ["Interstitials diffusing along the (114)[1-10] symmetric tilt boundary of WSi2 (C11b), in which the moving element changes", "Diffusion of C as an interstitial along grain boundaries of WSi2 (C11b), in which the boundary changes"], "method": "Plane-wave PAW r²SCAN, at a cutoff of 390 eV, with no spin–orbit coupling, zero-point energy, tunnelling or entropy. The periodic cell has 144 sites and one defect, 9.1 Å from its images. Its size is fixed, as are the atoms at its second boundary, 12.0 Å away. The perfect crystal's cell has 81 sites, and meshes that are about as dense. The perfect crystal's lowest form, and another that our calculation of its segregation found, were also relaxed in r²SCAN in a cell of 432 sites, where that method puts the other one lower. That changes its lowest energy by -0.09 eV in r²SCAN, -0.08 eV in PBEsol and -0.11 eV in RPBE, and the segregation energies count from there. The perfect crystal's barriers are still the smaller cell's. A learned potential proposed the defect's forms and the hops between them, some of several atoms at once, within about 4.5 Å of the boundary. An optimiser of ours then relaxed on r²SCAN's forces the forms that might be lowest, and the forms and saddles of the lowest routes, aiming at 0.03 eV/Å, on 4 k-points and with a Gaussian smearing of 0.25 eV. Those runs had no spin. Hops in which atoms pass from site to site in a ring round the cell, or that take an antisite about half its width from the rest of the defect, were left out. Each relaxed hop was traced from end to end, in steps that move no atom by more than about 1 Å, so a short one may have no points but its ends and its top. No frequencies were calculated. Each energy is a single point on 29 k-points, with a search for lower electronic states, extrapolated from a smearing of 0.15 eV. There the program solves a few k-points and interpolates to the rest, and the search's trials take a coarser mesh. The other methods are such single points on r²SCAN's deciding structures, on 29 k-points, scaled to their own volume of WSi2: PBEsol (390 eV, lengths × 0.9988) and RPBE (390 eV, lengths × 1.011). Lengths, charges and moments are r²SCAN's. A route is a chain of hops that carries C on without end, at least partly along the named direction, and its migration barrier is its highest point over that defect's lowest form. Each migration barrier counts from the lowest state in its own cell, so where the boundary binds the mover it can have a higher one than the crystal and still carry more.", "known_errors": "In random cases without a gap, a second search, twice as hard and on another potential, changed the easiest direction's value by 0.03 eV on average (2% of the mean value), and by over 0.1 eV in 4 of 32, and the other direction's by 0.02 eV on average (1% of the mean value), and by over 0.1 eV in 3 of 32. In tests, mostly of metals' grain boundaries, a new search in a cell of about twice the area changed the easiest direction's value by 0.15 eV on average (8% of the mean value), and by over 0.1 eV in 7 of 12, and the other direction's by 0.13 eV on average (6% of the mean value), and by over 0.1 eV in 3 of 11. One ordered boundary or interface at 0 K isn't a real one, which is more disordered and has many routes. In MoSi2 and WSi2 a defect's energy can converge slowly with the cell's size. So a weak binding's sign may differ at a lower coverage. ", "lab_check": "Too few measurements could be compared to pass or fail our migration barriers in conducting compounds. The mean error of r²SCAN was 1.56 eV for 3 loosely measured activation energies of guests in films of TiN (205% of their size, with all of ours too high). Such measurements disagree widely, and a film may have open gaps between its grains.", "clean_boundary": {"method": "r²SCAN", "crystal": "C11b", "disorientation_deg": 81.48, "energy_J_m2": 2.038, "excess_volume_A": 0.17, "work_of_separation_J_m2": 3.56, "roomiest_hole_radius_A": 2.04, "roomiest_hole_radius_in_the_bulk_A": 1.74, "repeat_in_coincidence_cells": 1, "found_by": "A search of 1,028 trials on interatomic potentials, ranked by the learned PET-MAD, varied the grains' slide, the boundary's number of atoms and its repeat, at the crystal's composition. r²SCAN relaxed the lowest candidates, and this is the lowest of those that ended soundly, or the simplest that ties with it. Another form lies within 3% of its energy."}, "in_the_perfect_crystal": [{"defect": "C as an interstitial", "searched": {"PET-MAD": {"starts": 34, "forms": 4, "paths": 92}, "r²SCAN": {"forms": 3, "paths": 1, "further_tops_looked_at": 12}}, "forms": [{"form": "A", "C": {"neighbours_A": {"Si": [1.83, 1.83, 1.95], "W": [2.01, 2.19]}, "next_atom_beyond_those_A": 2.47, "Voronoi_volume_A3": 8.4, "Bader_charge_e": -2.63}, "over_the_lowest_form_eV": {"r²SCAN": 0.0}}, {"form": "B", "C": {"neighbours_A": {"Si": [1.76, 1.76], "W": [1.98]}, "next_atom_beyond_those_A": 2.31, "Voronoi_volume_A3": 9.7, "Bader_charge_e": -2.37}, "over_the_lowest_form_eV": {"r²SCAN": 0.55}}], "main_hops": [{"hop": 1, "between_forms": ["A", "B"], "atoms_that_move_A": [["C", 1.69]], "C_at_the_top": {"neighbours_A": {"Si": [1.74, 1.9], "W": [1.95, 2.14]}, "next_atom_beyond_those_A": 2.66, "Voronoi_volume_A3": 9.6, "Bader_charge_e": -2.12}, "top_over_its_two_ends_eV": {"r²SCAN": [0.88, 0.33]}, "top_over_the_lowest_form_eV": {"r²SCAN": 0.88}}], "lowest_route_in_any_direction": {"hops_in_a_repeat": 4, "repeat_A": 3.21, "highest_hop": 1, "migration_barrier_eV": {"r²SCAN": 0.88, "PBEsol": 0.92, "RPBE": 0.8}}}], "at_the_boundary": [{"defect": "C as an interstitial", "searched": {"PET-MAD": {"starts": 169, "forms": 54, "paths": 784}, "r²SCAN": {"forms": 6, "paths": 11, "further_tops_looked_at": 15}}, "forms": [{"form": "A", "C": {"height_A": 0.32, "neighbours_A": {"Si": [1.86, 1.91, 1.93]}, "next_atom_beyond_those_A": 2.21, "Voronoi_volume_A3": 9.6, "Bader_charge_e": -2.44}, "over_the_lowest_form_eV": {"r²SCAN": 0.0}}, {"form": "B", "C": {"height_A": 0.18, "neighbours_A": {"W": [1.93, 1.96], "Si": [2.01, 2.09]}, "next_atom_beyond_those_A": 2.42, "Voronoi_volume_A3": 9.8, "Bader_charge_e": -1.79}, "over_the_lowest_form_eV": {"r²SCAN": 0.63}}, {"form": "C", "C": {"height_A": 0.47, "neighbours_A": {"Si": [1.88, 1.91], "W": [2.02, 2.2, 2.22]}, "next_atom_beyond_those_A": 2.65, "Voronoi_volume_A3": 9.9, "Bader_charge_e": -2.21}, "over_the_lowest_form_eV": {"r²SCAN": 0.63}}, {"form": "D", "C": {"height_A": 0.7, "neighbours_A": {"Si": [1.82, 1.86, 1.93], "W": [2.08]}, "next_atom_beyond_those_A": 2.45, "Voronoi_volume_A3": 10.1, "Bader_charge_e": -2.51}, "over_the_lowest_form_eV": {"r²SCAN": 0.79}}, {"form": "E", "C": {"height_A": 0.13, "neighbours_A": {"Si": [1.9, 1.96, 2.01, 2.05]}, "next_atom_beyond_those_A": 2.34, "Voronoi_volume_A3": 9.5, "Bader_charge_e": -2.53}, "over_the_lowest_form_eV": {"r²SCAN": 1.59}}], "main_hops": [{"hop": 1, "between_forms": ["B", "D"], "atoms_that_move_A": [["C", 1.03]], "C_at_the_top": {"height_A": 0.58, "neighbours_A": {"Si": [1.86, 1.88, 2.33], "W": [2.02, 2.12]}, "next_atom_beyond_those_A": 2.73, "Voronoi_volume_A3": 10.1, "Bader_charge_e": -2.15}, "top_over_its_two_ends_eV": {"r²SCAN": [0.45, 0.3]}, "top_over_the_lowest_form_eV": {"r²SCAN": 1.08}}, {"hop": 2, "between_forms": ["A", "C"], "atoms_that_move_A": [["C", 2.12]], "C_at_the_top": {"height_A": 0.2, "neighbours_A": {"Si": [1.86, 1.97, 2.12], "W": [2.26, 2.32, 2.45]}, "next_atom_beyond_those_A": 2.8, "Voronoi_volume_A3": 10.3, "Bader_charge_e": -2.25}, "top_over_its_two_ends_eV": {"r²SCAN": [1.35, 0.71]}, "top_over_the_lowest_form_eV": {"r²SCAN": 1.35}}, {"hop": 3, "between_forms": ["E", "D"], "atoms_that_move_A": [["C", 2.0]], "C_at_the_top": {"height_A": 0.13, "neighbours_A": {"Si": [1.9, 1.96, 2.01, 2.05]}, "next_atom_beyond_those_A": 2.34, "Voronoi_volume_A3": 9.5, "Bader_charge_e": -2.53}, "top": "Its higher end, as no barrier was found between the two.", "top_over_its_two_ends_eV": {"r²SCAN": [0.0, 0.81]}, "top_over_the_lowest_form_eV": {"r²SCAN": 1.59}}, {"hop": 4, "between_forms": ["A", "E"], "atoms_that_move_A": [["C", 1.25]], "C_at_the_top": {"height_A": 0.06, "neighbours_A": {"Si": [1.89, 2.01, 2.02, 2.14]}, "next_atom_beyond_those_A": 2.51, "Voronoi_volume_A3": 9.9, "Bader_charge_e": -2.36}, "top_over_its_two_ends_eV": {"r²SCAN": [1.72, 0.13]}, "top_over_the_lowest_form_eV": {"r²SCAN": 1.72}}], "lowest_route_along_[1-10]": {"hops_in_a_repeat": 5, "repeat_A": {"[1-10]": 2.27, "[22-1]": 5.99}, "highest_hop": 4, "migration_barrier_eV": {"r²SCAN": 1.72, "PBEsol": 1.6, "RPBE": 1.57}}, "lowest_route_along_[22-1]": {"hops_in_a_repeat": 5, "repeat_A": {"[1-10]": 2.27, "[22-1]": 5.99}, "highest_hop": 4, "migration_barrier_eV": {"r²SCAN": 1.72, "PBEsol": 1.6, "RPBE": 1.57}}}], "result": {"in the perfect crystal": {"migration_barrier_eV": {"r²SCAN": 0.88, "PBEsol": 0.92, "RPBE": 0.8}}, "along [1-10]": {"migration_barrier_eV": {"r²SCAN": 1.72, "PBEsol": 1.6, "RPBE": 1.57}}, "along [22-1]": {"migration_barrier_eV": {"r²SCAN": 1.72, "PBEsol": 1.6, "RPBE": 1.57}}, "segregation_energy_eV_negative_if_bound": {"r²SCAN": -2.94, "PBEsol": -2.72, "RPBE": -2.53}, "easiest_top_over_the_lowest_state_in_the_perfect_crystal_eV": {"r²SCAN": -1.21, "PBEsol": -1.12, "RPBE": -0.95}, "easiest_direction_less_the_perfect_crystal_eV": {"r²SCAN": 0.84, "PBEsol": 0.68, "RPBE": 0.78}, "agreement": "The methods agree on the sign. In r²SCAN, PBEsol and RPBE the migration barrier is higher along the boundary. They span 0.16 eV, or 19% of the largest.", "with_the_segregation_energy_counted": {"about": "That difference plus the segregation energy is the change in the activation energy of the flux that this defect carries, while it's dilute and in equilibrium with the perfect crystal. A strongly bound one soon fills its sites, and then gains less. Another defect may carry more.", "easiest_direction_less_the_perfect_crystal_eV": {"r²SCAN": -2.1, "PBEsol": -2.04, "RPBE": -1.75}, "agreement": "The methods agree on the sign. In r²SCAN, PBEsol and RPBE that flux has a lower activation energy along the boundary. They span 0.35 eV, or 17% of the largest."}, "log10_rates": {"about": "The common logarithm of (kT/h) exp(−E/kT), per second, with that migration barrier as E. The prefactor is assumed, and entropies and correlation are left out, so it may be off by a few powers of ten. It's for a defect that is already there.", "at_100_C": {"easiest direction": {"r²SCAN": -10.3, "PBEsol": -8.7, "RPBE": -8.3, "spread": 2.0}, "perfect crystal": {"r²SCAN": 1.0, "PBEsol": 0.5, "RPBE": 2.1, "spread": 1.6}}, "at_400_C": {"easiest direction": {"r²SCAN": 0.3, "PBEsol": 1.2, "RPBE": 1.4, "spread": 1.1}, "perfect crystal": {"r²SCAN": 6.6, "PBEsol": 6.3, "RPBE": 7.2, "spread": 0.9}}}}, "structures": {"of": "C as an interstitial, at the boundary, relaxed in r²SCAN", "cell_A": [[6.8128, -5.9878, 0.0], [6.8128, 5.9878, 0.0], [0.0, 0.0, 24.0096]], "boundary_at_z_A": 12.0, "symbols": "Si W Si Si Si Si W Si Si W Si Si Si Si W Si Si W Si Si Si Si W Si W Si Si W Si Si W Si Si W Si Si W Si Si W Si Si W Si Si W Si Si W Si Si W Si Si W Si Si W Si Si W Si Si W W Si Si W Si Si W Si Si W Si Si W Si Si W Si Si W Si Si W Si Si W Si Si W Si Si W Si Si W Si Si W Si Si W W Si Si W Si Si W Si Si W Si Si W Si Si W Si Si W Si Si W Si Si W Si Si W Si Si W Si Si W Si Si W Si Si W C", "lowest_form_A": [[0.85, 2.56, 0.21], [0.14, 4.98, 0.59], [2.73, 1.5, 1.09], [2.54, 4.21, 1.71], [1.9, 0.11, 22.13], [-0.33, 3.46, 22.42], [4.12, 0.9, 22.95], [2.28, 4.47, 23.36], [5.39, 2.56, 0.21], [4.68, 4.98, 0.59], [7.27, 1.5, 1.09], [7.08, 4.21, 1.71], [6.44, 0.11, 22.13], [4.22, 3.46, 22.42], [8.66, 0.9, 22.95], [6.82, 4.47, 23.36], [9.93, 2.56, 0.21], [9.22, 4.98, 0.59], [11.82, 1.5, 1.09], [11.62, 4.21, 1.71], [10.98, 0.11, 22.13], [8.76, 3.46, 22.42], [13.2, 0.9, 22.95], [11.36, 4.47, 23.36], [0.39, 0.75, 2.11], [0.29, 3.3, 2.59], [0.35, 5.89, 3.07], [2.6, 2.46, 3.57], [2.61, 5.05, 4.09], [0.33, 1.61, 4.54], [0.34, 4.18, 5.06], [2.61, 0.75, 5.56], [2.62, 3.33, 6.04], [-1.93, 5.9, 6.53], [0.34, 2.45, 7.02], [0.34, 5.06, 7.52], [2.6, 1.62, 8.03], [2.59, 4.21, 8.51], [0.36, 0.79, 9.01], [0.3, 3.38, 9.53], [0.42, 5.94, 10.11], [2.57, 2.52, 10.42], [-1.73, 4.97, 10.92], [-0.08, 1.59, 11.43], [1.63, 3.5, 12.34], [2.06, 1.03, 12.64], [-0.4, 4.57, 13.18], [-0.32, 1.73, 13.76], [1.92, 5.26, 14.16], [1.96, 2.68, 14.64], [1.93, 0.1, 15.09], [-0.34, 3.53, 15.56], [-0.34, 0.93, 16.13], [1.94, 4.38, 16.57], [1.92, 1.81, 17.08], [-0.34, 5.23, 17.58], [-0.34, 2.66, 18.06], [4.2, 0.08, 18.54], [1.93, 3.5, 19.07], [1.93, 0.92, 19.55], [-0.35, 4.36, 20.03], [-0.33, 1.77, 20.53], [1.91, 5.22, 20.99], [1.96, 2.64, 21.5], [4.93, 0.75, 2.12], [4.84, 3.3, 2.59], [4.89, 5.89, 3.07], [7.14, 2.46, 3.57], [7.16, 5.05, 4.1], [4.88, 1.61, 4.54], [4.88, 4.18, 5.06], [7.15, 0.76, 5.56], [7.15, 3.33, 6.04], [2.61, 5.9, 6.52], [4.88, 2.48, 7.05], [4.88, 5.05, 7.53], [7.16, 1.63, 8.02], [7.12, 4.23, 8.52], [4.91, 0.74, 8.97], [4.84, 3.32, 9.48], [4.95, 5.84, 10.11], [7.13, 2.56, 10.41], [2.74, 5.1, 10.91], [4.51, 1.41, 11.32], [5.93, 3.42, 12.19], [6.61, 1.04, 12.62], [4.1, 4.49, 13.12], [4.25, 1.8, 13.69], [6.42, 5.23, 14.13], [6.5, 2.69, 14.61], [6.48, 0.14, 15.12], [4.2, 3.52, 15.59], [4.2, 0.95, 16.1], [6.48, 4.37, 16.56], [6.47, 1.81, 17.08], [4.2, 5.23, 17.58], [4.2, 2.66, 18.06], [8.74, 0.08, 18.55], [6.47, 3.5, 19.07], [6.47, 0.92, 19.55], [4.2, 4.36, 20.04], [4.21, 1.76, 20.53], [6.45, 5.22, 20.99], [6.5, 2.64, 21.5], [9.48, 0.75, 2.11], [9.38, 3.3, 2.59], [9.43, 5.89, 3.07], [11.68, 2.46, 3.56], [11.7, 5.05, 4.1], [9.42, 1.61, 4.54], [9.43, 4.18, 5.06], [11.69, 0.75, 5.55], [11.69, 3.33, 6.03], [7.15, 5.9, 6.53], [9.42, 2.49, 7.04], [9.42, 5.07, 7.54], [11.71, 1.62, 8.0], [11.68, 4.2, 8.5], [9.45, 0.76, 8.95], [9.38, 3.35, 9.48], [9.46, 5.86, 10.16], [11.54, 2.42, 10.36], [7.24, 5.09, 10.95], [9.04, 1.52, 11.34], [10.46, 3.42, 12.21], [11.13, 0.99, 12.63], [8.63, 4.5, 13.11], [8.78, 1.77, 13.72], [10.98, 5.25, 14.1], [11.04, 2.69, 14.6], [11.02, 0.11, 15.1], [8.75, 3.54, 15.58], [8.75, 0.96, 16.12], [11.02, 4.38, 16.55], [11.01, 1.81, 17.08], [8.74, 5.23, 17.58], [8.74, 2.66, 18.06], [13.28, 0.08, 18.54], [11.01, 3.5, 19.07], [11.02, 0.93, 19.55], [8.74, 4.36, 20.04], [8.75, 1.77, 20.53], [10.99, 5.22, 20.98], [11.05, 2.64, 21.5], [-0.16, 3.5, 11.68]], "top_of_the_easiest_route_A": [[0.85, 2.56, 0.21], [0.14, 4.98, 0.59], [2.73, 1.5, 1.09], [2.54, 4.21, 1.71], [1.9, 0.11, 22.13], [-0.33, 3.46, 22.42], [4.12, 0.9, 22.95], [2.28, 4.47, 23.36], [5.39, 2.56, 0.21], [4.68, 4.98, 0.59], [7.27, 1.5, 1.09], [7.08, 4.21, 1.71], [6.44, 0.11, 22.13], [4.22, 3.46, 22.42], [8.66, 0.9, 22.95], [6.82, 4.47, 23.36], [9.93, 2.56, 0.21], [9.22, 4.98, 0.59], [11.82, 1.5, 1.09], [11.62, 4.21, 1.71], [10.98, 0.11, 22.13], [8.76, 3.46, 22.42], [13.2, 0.9, 22.95], [11.36, 4.47, 23.36], [0.4, 0.75, 2.11], [0.3, 3.3, 2.58], [0.35, 5.89, 3.07], [2.6, 2.46, 3.56], [2.62, 5.05, 4.09], [0.34, 1.61, 4.53], [0.35, 4.18, 5.04], [2.62, 0.75, 5.55], [2.62, 3.32, 6.02], [-1.92, 5.9, 6.52], [0.35, 2.48, 7.02], [0.36, 5.07, 7.51], [2.63, 1.61, 8.01], [2.61, 4.21, 8.48], [0.36, 0.75, 8.93], [0.34, 3.36, 9.41], [0.4, 5.86, 10.11], [2.59, 2.54, 10.39], [-1.8, 4.99, 10.91], [0.31, 1.6, 11.2], [1.86, 3.44, 12.43], [2.12, 1.02, 12.66], [-0.44, 4.45, 13.13], [-0.29, 1.79, 13.7], [1.86, 5.22, 14.14], [1.96, 2.64, 14.7], [1.92, 0.09, 15.11], [-0.34, 3.52, 15.59], [-0.36, 0.95, 16.12], [1.92, 4.38, 16.58], [1.92, 1.8, 17.1], [-0.35, 5.23, 17.58], [-0.35, 2.66, 18.07], [4.19, 0.08, 18.55], [1.92, 3.5, 19.08], [1.93, 0.92, 19.57], [-0.35, 4.36, 20.04], [-0.34, 1.77, 20.53], [1.9, 5.22, 20.99], [1.96, 2.64, 21.51], [4.94, 0.75, 2.11], [4.84, 3.3, 2.59], [4.89, 5.88, 3.07], [7.15, 2.46, 3.56], [7.16, 5.04, 4.09], [4.88, 1.61, 4.54], [4.89, 4.18, 5.05], [7.16, 0.75, 5.55], [7.16, 3.32, 6.03], [2.62, 5.9, 6.52], [4.89, 2.48, 7.05], [4.89, 5.05, 7.53], [7.17, 1.62, 8.02], [7.13, 4.21, 8.51], [4.92, 0.75, 8.97], [4.86, 3.33, 9.48], [4.95, 5.88, 10.16], [7.12, 2.53, 10.41], [2.71, 5.07, 10.91], [4.53, 1.43, 11.32], [5.96, 3.42, 12.21], [6.6, 1.0, 12.64], [4.12, 4.54, 13.09], [4.29, 1.79, 13.71], [6.41, 5.26, 14.13], [6.5, 2.7, 14.62], [6.45, 0.11, 15.11], [4.2, 3.53, 15.6], [4.19, 0.95, 16.12], [6.47, 4.38, 16.57], [6.46, 1.81, 17.08], [4.19, 5.23, 17.58], [4.2, 2.66, 18.06], [8.73, 0.08, 18.55], [6.46, 3.5, 19.08], [6.47, 0.92, 19.56], [4.19, 4.36, 20.04], [4.21, 1.76, 20.53], [6.45, 5.22, 20.99], [6.5, 2.64, 21.51], [9.48, 0.75, 2.11], [9.38, 3.3, 2.59], [9.44, 5.89, 3.07], [11.69, 2.46, 3.56], [11.7, 5.05, 4.09], [9.42, 1.61, 4.54], [9.44, 4.18, 5.06], [11.7, 0.75, 5.54], [11.7, 3.32, 6.02], [7.16, 5.9, 6.51], [9.43, 2.48, 7.04], [9.43, 5.06, 7.53], [11.71, 1.62, 8.0], [11.68, 4.2, 8.48], [9.46, 0.76, 8.95], [9.4, 3.33, 9.5], [9.49, 5.85, 10.12], [11.59, 2.43, 10.37], [7.24, 5.11, 10.93], [9.02, 1.47, 11.35], [10.33, 3.45, 12.2], [11.11, 1.08, 12.66], [8.57, 4.52, 13.14], [8.77, 1.77, 13.72], [10.98, 5.24, 14.12], [11.02, 2.7, 14.62], [10.99, 0.11, 15.11], [8.73, 3.53, 15.6], [8.73, 0.95, 16.12], [11.01, 4.38, 16.57], [11.0, 1.81, 17.08], [8.74, 5.23, 17.59], [8.73, 2.66, 18.06], [13.28, 0.09, 18.55], [11.0, 3.5, 19.08], [11.01, 0.92, 19.56], [8.73, 4.36, 20.04], [8.75, 1.76, 20.53], [10.99, 5.22, 20.99], [11.04, 2.64, 21.51], [-0.87, 2.88, 11.95]]}, "run_times": ["search for forms and paths on the learned potential PET-MAD (145 atoms): 3,144 s on 16 vCPUs (AMD EPYC).", "r²SCAN relaxations of forms, paths and saddles in the DFT code, 36 runs (82 to 145 atoms): 76 to 3,925 s each on 8 vCPUs (AMD EPYC, Intel Xeon).", "search for forms and paths on the learned potential PET-MAD, 23 runs (82 to 145 atoms): 20 to 2,869 s each on 8 vCPUs (AMD EPYC, Intel Xeon).", "r²SCAN single point, with a search for lower electronic states, in the DFT code, 11 runs (145 to 433 atoms): 23 to 61 s each on one H100.", "PBEsol stresses of the perfect crystal, for its lattice, in the DFT code (3 atoms): 22 s on 16 vCPUs (AMD EPYC).", "PBEsol single point, with a search for lower electronic states, in the DFT code, 5 runs (145 to 433 atoms): 25 to 33 s each on one H100.", "RPBE stresses of the perfect crystal, for its lattice, in the DFT code (3 atoms): 25 s on 16 vCPUs (AMD EPYC).", "RPBE single point, with a search for lower electronic states, in the DFT code, 5 runs (145 to 433 atoms): 18 to 35 s each on one H100.", "r²SCAN single point, with a search for lower electronic states, in the DFT code (144 atoms): 516 s on 16 vCPUs (Intel Xeon).", "PBEsol single point, with a search for lower electronic states, in the DFT code (144 atoms): 297 s on 16 vCPUs (Intel Xeon).", "RPBE single point, with a search for lower electronic states, in the DFT code (144 atoms): 276 s on 16 vCPUs (Intel Xeon 6975P-C).", "r²SCAN single point, with a search for lower electronic states, in the DFT code, 5 runs (81 to 82 atoms): 298 to 390 s each on 8 vCPUs (AMD EPYC, Intel Xeon).", "PBEsol single point, with a search for lower electronic states, in the DFT code, 4 runs (81 to 82 atoms): 93 to 498 s each on 8 vCPUs (AMD EPYC, Intel Xeon).", "RPBE single point, with a search for lower electronic states, in the DFT code, 4 runs (81 to 82 atoms): 140 to 310 s each on 8 vCPUs (AMD EPYC, Intel Xeon).", "r²SCAN relaxation (82 atoms): 100 s on 8 vCPUs (Intel Xeon).", "r²SCAN relaxation, 2 runs (433 atoms): 15 to 18 s each on one H100."]}